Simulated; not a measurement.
{"subject": "Diffusion of Cl in place of N, with one N vacancy, along the Σ3 (111)[1-10] symmetric tilt boundary of TiN (rock salt)", "series": ["Vacancies, alone or with a guest, diffusing along the Σ3 (111)[1-10] symmetric tilt boundary of TiN (rock salt), in which the moving element changes", "Diffusion of Cl in place of N, with one N vacancy, along grain boundaries of TiN (rock salt), in which the boundary changes"], "method": "Plane-wave PAW r²SCAN, at a cutoff of 510 eV, with no spin–orbit coupling, zero-point energy, tunnelling or entropy. The periodic cell has 180 sites and one defect, 9.0 Å from its images. Its size is fixed, as are the atoms at its second boundary, 12.3 Å away. The perfect crystal's cell has 128 sites, and meshes that are about as dense. A learned potential proposed the defect's forms and the hops between them, some of several atoms at once, within about 4.5 Å of the boundary. An optimiser of ours then relaxed on r²SCAN's forces the forms that might be lowest, and the forms and saddles of the lowest routes, aiming at 0.03 eV/Å, on 6 k-points and with a Gaussian smearing of 0.25 eV. Those runs had no spin. Hops in which atoms pass from site to site in a ring round the cell were left out. Each relaxed hop was traced from end to end, in steps that move no atom by more than about 1 Å, so a short one may have no points but its ends and its top. No frequencies were calculated. Each energy is a single point on 34 k-points, with a search for lower electronic states, extrapolated from a smearing of 0.15 eV. There the program solves a few k-points and interpolates to the rest, and the search's trials take a coarser mesh. The other methods are such single points on r²SCAN's deciding structures, on 34 k-points, scaled to their own volume of TiN: PBEsol (480 eV, lengths × 0.9931) and RPBE (480 eV, lengths × 1.01). Lengths, charges and moments are r²SCAN's. A route is a chain of hops that carries Cl on without end, at least partly along the named direction, and its migration barrier is its highest point over that defect's lowest form. A guest and its vacancy or extra atom travel together, within about half the cell's width, so routes on which they part are left out. Of the host's atoms only N was sent from site to site, so forms and routes with antisites weren't sought, though any that turned up count. They could raise or lower the barrier. Each migration barrier counts from the lowest state in its own cell, so where the boundary binds the mover it can have a higher one than the crystal and still carry more.", "known_errors": "In random cases without a gap, a second search, twice as hard and on another potential, changed the easiest direction's value by 0.03 eV on average (2% of the mean value), and by over 0.1 eV in 4 of 32, and the other direction's by 0.02 eV on average (1% of the mean value), and by over 0.1 eV in 3 of 32. In tests, mostly of metals' grain boundaries, a new search in a cell of about twice the area changed the easiest direction's value by 0.15 eV on average (8% of the mean value), and by over 0.1 eV in 7 of 12, and the other direction's by 0.13 eV on average (6% of the mean value), and by over 0.1 eV in 3 of 11. One ordered boundary or interface at 0 K isn't a real one, which is more disordered and has many routes.", "lab_check": "Too few measurements could be compared to pass or fail our migration barriers in conducting compounds. The mean error of r²SCAN was 1.56 eV for 3 loosely measured activation energies of guests in films of TiN (205% of their size, with all of ours too high). Such measurements disagree widely, and a film may have open gaps between its grains.", "clean_boundary": {"method": "r²SCAN", "crystal": "rock salt", "sigma": 3, "disorientation_deg": 60.0, "energy_J_m2": 0.437, "excess_volume_A": 0.09, "roomiest_hole_radius_A": 1.84, "roomiest_hole_radius_in_the_bulk_A": 1.83, "repeat_in_coincidence_cells": 1, "found_by": "A search of 1,149 trials on interatomic potentials, ranked by the learned PET-MAD, varied the grains' slide, the boundary's number of atoms and its repeat, at the crystal's composition. r²SCAN relaxed the lowest candidates, and this is the lowest of those that ended soundly, or the simplest that ties with it."}, "in_the_perfect_crystal": [{"defect": "Cl in place of N, with one N vacancy", "searched": {"PET-MAD": {"starts": 20, "forms": 7, "paths": 16}, "r²SCAN": {"forms": 6, "paths": 2, "further_tops_looked_at": 1}}, "forms": [{"form": "A", "Cl": {"neighbours_A": {"Ti": [2.37, 2.37, 2.37, 2.37, 2.37, 2.38]}, "next_atom_beyond_those_A": 2.98, "Voronoi_volume_A3": 12.5, "from_the_nearest_N_site_A": 0.0}, "emptiest_N_site_before_it_was_emptied": {"neighbours_A": {"Ti": [2.12, 2.12, 2.12, 2.12, 2.12, 2.12]}, "next_atom_beyond_those_A": 2.99, "Voronoi_volume_A3": 9.5}, "nearest_atom_to_that_site_now_A": 2.18, "Cl_to_that_A": 5.19, "over_the_lowest_form_eV": {"r²SCAN": 0.0}}, {"form": "B", "Cl": {"neighbours_A": {"Ti": [2.37, 2.37, 2.37, 2.37, 2.37, 2.37]}, "next_atom_beyond_those_A": 2.99, "Voronoi_volume_A3": 12.5, "from_the_nearest_N_site_A": 0.01}, "emptiest_N_site_before_it_was_emptied": {"neighbours_A": {"Ti": [2.12, 2.12, 2.12, 2.12, 2.12, 2.12]}, "next_atom_beyond_those_A": 2.99, "Voronoi_volume_A3": 9.5}, "nearest_atom_to_that_site_now_A": 2.17, "Cl_to_that_A": 6.69, "over_the_lowest_form_eV": {"r²SCAN": 0.01}}, {"form": "C", "Cl": {"neighbours_A": {"Ti": [2.33, 2.34, 2.36, 2.37, 2.38, 2.38]}, "next_atom_beyond_those_A": 2.97, "Voronoi_volume_A3": 12.5, "from_the_nearest_N_site_A": 0.02, "Bader_charge_e": -0.93}, "emptiest_N_site_before_it_was_emptied": {"neighbours_A": {"Ti": [2.12, 2.12, 2.12, 2.12, 2.12, 2.12]}, "next_atom_beyond_those_A": 2.99, "Voronoi_volume_A3": 9.5}, "nearest_atom_to_that_site_now_A": 2.17, "Cl_to_that_A": 2.97, "over_the_lowest_form_eV": {"r²SCAN": 0.07}}], "main_hops": [{"hop": 1, "between_forms": ["A", "C"], "atoms_that_move_A": [["N", 2.98]], "N_at_the_top": {"neighbours_A": {"Ti": [1.82, 1.82, 2.03]}, "next_atom_beyond_those_A": 2.28, "Voronoi_volume_A3": 10.7, "Bader_charge_e": -1.62}, "top_over_its_two_ends_eV": {"r²SCAN": [3.66, 3.59]}, "top_over_the_lowest_form_eV": {"r²SCAN": 3.66}}, {"hop": 2, "between_forms": ["C", "C"], "atoms_that_move_A": [["Cl", 2.94]], "Cl_at_the_top": {"neighbours_A": {"Ti": [2.07, 2.07]}, "next_atom_beyond_those_A": 2.37, "Voronoi_volume_A3": 12.8, "Bader_charge_e": -1.05}, "top_over_its_two_ends_eV": {"r²SCAN": [3.65, 3.65]}, "top_over_the_lowest_form_eV": {"r²SCAN": 3.72}}], "lowest_route_in_any_direction": {"hops_in_a_repeat": 7, "repeat_A": 3.0, "highest_hop": 2, "migration_barrier_eV": {"r²SCAN": 3.72, "PBEsol": 3.47, "RPBE": 3.32}}}], "at_the_boundary": [{"defect": "Cl in place of N, with one N vacancy", "searched": {"PET-MAD": {"starts": 50, "forms": 19, "paths": 66}, "r²SCAN": {"forms": 5, "paths": 4, "further_tops_looked_at": 2}}, "forms": [{"form": "A", "Cl": {"height_A": 1.09, "neighbours_A": {"Ti": [2.3, 2.3, 2.3, 2.43, 2.44, 2.44]}, "next_atom_beyond_those_A": 3.0, "Voronoi_volume_A3": 12.8, "from_the_nearest_N_site_A": 0.2, "Bader_charge_e": -1.05}, "emptiest_N_site_before_it_was_emptied": {"height_A": 1.29, "neighbours_A": {"Ti": [2.1, 2.1, 2.1, 2.16, 2.16, 2.16]}, "next_atom_beyond_those_A": 2.59, "Voronoi_volume_A3": 9.5}, "nearest_atom_to_that_site_now_A": 2.17, "Cl_to_that_A": 2.39, "over_the_lowest_form_eV": {"r²SCAN": 0.0}}, {"form": "B", "Cl": {"height_A": 1.26, "neighbours_A": {"Ti": [2.32, 2.33, 2.35, 2.36, 2.37, 2.38], "N": [2.61]}, "next_atom_beyond_those_A": 2.95, "Voronoi_volume_A3": 12.2, "from_the_nearest_N_site_A": 0.05, "Bader_charge_e": -0.97}, "emptiest_N_site_before_it_was_emptied": {"height_A": 1.29, "neighbours_A": {"Ti": [2.1, 2.1, 2.1, 2.16, 2.16, 2.16]}, "next_atom_beyond_those_A": 2.59, "Voronoi_volume_A3": 9.5}, "nearest_atom_to_that_site_now_A": 2.15, "Cl_to_that_A": 2.95, "over_the_lowest_form_eV": {"r²SCAN": 0.38}}, {"form": "C", "Cl": {"height_A": 1.29, "neighbours_A": {"Ti": [2.35, 2.35, 2.36, 2.36, 2.36, 2.36], "N": [2.62, 2.97, 2.97, 2.98, 2.98, 2.98, 2.98, 2.99, 2.99, 3.01]}, "next_atom_beyond_those_A": 3.63, "Voronoi_volume_A3": 12.2, "from_the_nearest_N_site_A": 0.01, "Bader_charge_e": -0.91}, "emptiest_N_site_before_it_was_emptied": {"height_A": 1.29, "neighbours_A": {"Ti": [2.1, 2.1, 2.1, 2.16, 2.16, 2.16]}, "next_atom_beyond_those_A": 2.59, "Voronoi_volume_A3": 9.5}, "nearest_atom_to_that_site_now_A": 2.05, "Cl_to_that_A": 3.96, "over_the_lowest_form_eV": {"r²SCAN": 0.45}}], "main_hops": [{"hop": 1, "between_forms": ["B", "B"], "atoms_that_move_A": [["Cl", 2.92]], "Cl_at_the_top": {"height_A": 0.99, "neighbours_A": {"Ti": [2.1, 2.12, 2.37, 2.37], "N": [2.47]}, "next_atom_beyond_those_A": 2.76, "Voronoi_volume_A3": 13.2, "Bader_charge_e": -0.96}, "top_over_its_two_ends_eV": {"r²SCAN": [2.84, 2.84]}, "top_over_the_lowest_form_eV": {"r²SCAN": 3.22}}, {"hop": 2, "between_forms": ["C", "C"], "atoms_that_move_A": [["N", 3.01]], "N_at_the_top": {"height_A": 1.09, "neighbours_A": {"Ti": [1.85, 1.85, 2.05]}, "next_atom_beyond_those_A": 2.32, "Voronoi_volume_A3": 10.5, "Bader_charge_e": -1.64}, "top_over_its_two_ends_eV": {"r²SCAN": [2.83, 2.83]}, "top_over_the_lowest_form_eV": {"r²SCAN": 3.28}}], "lowest_route_along_[1-10]": {"hops_in_a_repeat": 7, "repeat_A": {"[1-10]": 1.5, "[11-2]": 2.59}, "highest_hop": 2, "migration_barrier_eV": {"r²SCAN": 3.28, "PBEsol": 3.29, "RPBE": 2.88}}, "lowest_route_along_[11-2]": {"hops_in_a_repeat": 7, "repeat_A": {"[1-10]": 1.5, "[11-2]": 2.59}, "highest_hop": 2, "migration_barrier_eV": {"r²SCAN": 3.28, "PBEsol": 3.29, "RPBE": 2.88}}}], "result": {"in the perfect crystal": {"migration_barrier_eV": {"r²SCAN": 3.72, "PBEsol": 3.47, "RPBE": 3.32}}, "along [1-10]": {"migration_barrier_eV": {"r²SCAN": 3.28, "PBEsol": 3.29, "RPBE": 2.88}}, "along [11-2]": {"migration_barrier_eV": {"r²SCAN": 3.28, "PBEsol": 3.29, "RPBE": 2.88}}, "segregation_energy_eV_negative_if_bound": {"r²SCAN": -0.63, "PBEsol": -0.47, "RPBE": -0.42}, "easiest_top_over_the_lowest_state_in_the_perfect_crystal_eV": {"r²SCAN": 2.65, "PBEsol": 2.82, "RPBE": 2.46}, "easiest_direction_less_the_perfect_crystal_eV": {"r²SCAN": -0.44, "PBEsol": -0.17, "RPBE": -0.44}, "agreement": "The methods agree on the sign. In r²SCAN, PBEsol and RPBE the migration barrier is lower along the boundary. They span 0.27 eV, or 61% of the largest.", "with_the_segregation_energy_counted": {"about": "That difference plus the segregation energy is the change in the activation energy of the flux that this defect carries, while it's dilute and in equilibrium with the perfect crystal. A strongly bound one soon fills its sites, and then gains less. Another defect may carry more.", "easiest_direction_less_the_perfect_crystal_eV": {"r²SCAN": -1.07, "PBEsol": -0.64, "RPBE": -0.87}, "agreement": "The methods agree on the sign. In r²SCAN, PBEsol and RPBE that flux has a lower activation energy along the boundary. They span 0.43 eV, or 40% of the largest."}, "log10_rates": {"about": "The common logarithm of (kT/h) exp(−E/kT), per second, with that migration barrier as E. The prefactor is assumed, and entropies and correlation are left out, so it may be off by a few powers of ten. It's for a defect that is already there.", "at_100_C": {"easiest direction": {"r²SCAN": -31.4, "PBEsol": -31.5, "RPBE": -26.0, "spread": 5.5}, "perfect crystal": {"r²SCAN": -37.4, "PBEsol": -34.0, "RPBE": -31.9, "spread": 5.5}}, "at_400_C": {"easiest direction": {"r²SCAN": -11.4, "PBEsol": -11.5, "RPBE": -8.4, "spread": 3.1}, "perfect crystal": {"r²SCAN": -14.7, "PBEsol": -12.8, "RPBE": -11.7, "spread": 3.0}}}}, "structures": {"of": "Cl in place of N, with one N vacancy, at the boundary, relaxed in r²SCAN", "cell_A": [[8.9778, 0.0, 0.0], [4.4889, 7.775, 0.0], [0.0, 0.0, 24.6156]], "boundary_at_z_A": 12.31, "symbols": "Ti Ti Ti Ti Ti Ti Ti Ti Ti N N N N N N N N N N N N N N N N N N Ti Ti Ti Ti Ti Ti Ti Ti Ti Ti Ti Ti Ti Ti Ti Ti Ti Ti Ti Ti Ti Ti Ti Ti Ti Ti Ti Ti Ti Ti Ti Ti Ti Ti Ti Ti Ti Ti Ti Ti Ti Ti Ti Ti Ti Ti Ti Ti Ti Ti Ti Ti Ti Ti Ti Ti Ti Ti Ti Ti Ti Ti Ti Ti Ti Ti Ti Ti Ti Ti Ti Ti Ti Ti Ti Ti Ti Ti Ti Ti Ti N N N N N N N N N N N N N N N N N N N N N N N N N N N N N N N N N N N N N N N N N N N N N N N N N N N N N N N N N N N N N N N N N N N N N N Cl", "lowest_form_A": [[3.74, 2.16, 0.0], [5.24, 4.75, 0.0], [6.73, 7.34, 0.0], [6.73, 2.16, 0.0], [8.23, 4.75, 0.0], [9.73, 7.34, 0.0], [9.73, 2.16, 0.0], [11.22, 4.75, 0.0], [12.72, 7.34, 0.0], [0.75, 0.43, 1.29], [0.75, 0.43, 23.32], [2.24, 3.02, 1.29], [2.24, 3.02, 23.32], [3.74, 5.62, 1.29], [3.74, 5.62, 23.32], [3.74, 0.43, 1.29], [3.74, 0.43, 23.32], [5.24, 3.02, 1.29], [5.24, 3.02, 23.32], [6.73, 5.62, 1.29], [6.73, 5.62, 23.32], [6.73, 0.43, 1.29], [6.73, 0.43, 23.32], [8.23, 3.02, 1.29], [8.23, 3.02, 23.32], [9.73, 5.62, 1.29], [9.73, 5.62, 23.32], [2.24, 1.3, 2.48], [0.75, 0.43, 4.92], [3.74, 2.16, 7.37], [2.1, 1.21, 9.7], [0.76, 0.44, 12.33], [2.2, 1.27, 14.85], [3.74, 2.16, 17.24], [0.74, 0.43, 19.69], [2.24, 1.29, 22.14], [3.74, 3.89, 2.48], [2.25, 3.02, 4.93], [5.25, 4.74, 7.34], [3.74, 4.06, 9.69], [2.04, 3.14, 12.42], [3.74, 3.93, 14.85], [5.23, 4.74, 17.27], [2.24, 3.02, 19.68], [3.74, 3.89, 22.14], [5.23, 6.48, 2.48], [3.74, 5.62, 4.92], [6.75, 7.34, 7.34], [5.25, 6.47, 9.83], [3.74, 5.6, 12.33], [5.25, 6.47, 14.8], [6.74, 7.35, 17.27], [3.74, 5.62, 19.69], [5.24, 6.48, 22.13], [5.24, 1.3, 2.48], [3.74, 0.44, 4.93], [6.73, 2.17, 7.34], [5.39, 1.21, 9.69], [3.74, 0.2, 12.42], [5.28, 1.27, 14.85], [6.72, 2.16, 17.27], [3.74, 0.43, 19.68], [5.24, 1.3, 22.14], [6.73, 3.89, 2.48], [5.23, 3.02, 4.93], [8.23, 4.75, 7.37], [6.73, 3.88, 9.82], [5.44, 3.14, 12.42], [6.73, 3.88, 14.83], [8.23, 4.75, 17.28], [5.24, 3.02, 19.68], [6.74, 3.89, 22.14], [8.23, 6.48, 2.48], [6.74, 5.61, 4.93], [9.71, 7.34, 7.34], [8.23, 6.48, 9.83], [6.75, 5.6, 12.32], [8.23, 6.48, 14.82], [9.71, 7.35, 17.27], [6.73, 5.62, 19.69], [8.23, 6.48, 22.14], [8.23, 1.29, 2.48], [6.74, 0.43, 4.92], [9.73, 2.17, 7.34], [8.23, 1.3, 9.84], [6.72, 0.44, 12.33], [8.23, 1.31, 14.79], [9.74, 2.16, 17.27], [6.74, 0.43, 19.69], [8.23, 1.29, 22.13], [9.73, 3.89, 2.48], [8.23, 3.03, 4.92], [11.21, 4.74, 7.34], [9.73, 3.88, 9.82], [8.23, 3.04, 12.32], [9.73, 3.88, 14.83], [11.23, 4.73, 17.27], [8.23, 3.02, 19.69], [9.72, 3.89, 22.14], [11.23, 6.48, 2.48], [9.72, 5.61, 4.93], [12.72, 7.34, 7.39], [11.21, 6.47, 9.83], [9.71, 5.6, 12.32], [11.2, 6.47, 14.8], [12.72, 7.34, 17.27], [9.73, 5.62, 19.69], [11.22, 6.48, 22.13], [3.74, 2.16, 3.69], [2.24, 1.3, 6.14], [0.72, 0.42, 8.56], [0.75, 0.43, 16.04], [2.25, 1.3, 18.48], [3.74, 2.16, 20.92], [5.24, 4.75, 3.7], [3.74, 3.89, 6.14], [2.24, 3.02, 8.6], [5.23, 4.76, 11.01], [5.25, 4.77, 13.64], [2.24, 3.02, 16.03], [3.74, 3.88, 18.48], [5.24, 4.75, 20.92], [6.73, 7.34, 3.7], [5.24, 6.48, 6.13], [3.74, 5.64, 8.56], [6.72, 7.34, 11.01], [6.72, 7.32, 13.64], [3.74, 5.62, 16.04], [5.24, 6.48, 18.47], [6.74, 7.34, 20.92], [6.73, 2.16, 3.7], [5.24, 1.3, 6.14], [3.74, 0.43, 8.6], [6.74, 2.15, 11.01], [6.76, 2.16, 13.64], [3.74, 0.43, 16.03], [5.23, 1.3, 18.48], [6.73, 2.16, 20.92], [8.23, 4.75, 3.69], [6.74, 3.89, 6.14], [5.24, 3.02, 8.6], [8.23, 4.75, 11.01], [8.23, 4.75, 13.65], [5.24, 3.02, 16.03], [6.74, 3.89, 18.48], [8.23, 4.75, 20.92], [9.72, 7.34, 3.7], [8.23, 6.47, 6.14], [6.73, 5.61, 8.6], [9.74, 7.34, 11.01], [9.74, 7.32, 13.64], [6.73, 5.61, 16.05], [8.23, 6.47, 18.48], [9.72, 7.34, 20.92], [9.72, 2.16, 3.7], [8.23, 1.29, 6.13], [6.76, 0.42, 8.56], [9.72, 2.15, 11.01], [9.7, 2.16, 13.64], [6.73, 0.43, 16.04], [8.23, 1.3, 18.47], [9.73, 2.16, 20.92], [11.22, 4.75, 3.7], [9.72, 3.89, 6.14], [8.23, 3.02, 8.6], [11.23, 4.76, 11.01], [11.21, 4.77, 13.64], [8.23, 3.02, 16.05], [9.72, 3.89, 18.48], [11.22, 4.75, 20.92], [12.72, 7.34, 3.69], [11.22, 6.48, 6.13], [9.73, 5.61, 8.6], [12.72, 7.34, 11.02], [12.72, 7.34, 13.62], [9.73, 5.61, 16.05], [11.22, 6.48, 18.47], [12.72, 7.34, 20.92], [3.74, 2.16, 11.22]], "top_of_the_easiest_route_A": [[3.74, 2.16, 0.0], [5.24, 4.75, 0.0], [6.73, 7.34, 0.0], [6.73, 2.16, 0.0], [8.23, 4.75, 0.0], [9.73, 7.34, 0.0], [9.73, 2.16, 0.0], [11.22, 4.75, 0.0], [12.72, 7.34, 0.0], [0.75, 0.43, 1.29], [0.75, 0.43, 23.32], [2.24, 3.02, 1.29], [2.24, 3.02, 23.32], [3.74, 5.62, 1.29], [3.74, 5.62, 23.32], [3.74, 0.43, 1.29], [3.74, 0.43, 23.32], [5.24, 3.02, 1.29], [5.24, 3.02, 23.32], [6.73, 5.62, 1.29], [6.73, 5.62, 23.32], [6.73, 0.43, 1.29], [6.73, 0.43, 23.32], [8.23, 3.02, 1.29], [8.23, 3.02, 23.32], [9.73, 5.62, 1.29], [9.73, 5.62, 23.32], [2.24, 1.3, 2.47], [0.74, 0.46, 4.91], [3.73, 2.2, 7.37], [2.05, 1.27, 9.68], [0.75, 0.48, 12.31], [2.26, 1.23, 14.83], [3.75, 2.08, 17.33], [0.75, 0.4, 19.69], [2.24, 1.29, 22.14], [3.74, 3.9, 2.48], [2.25, 3.05, 4.93], [5.25, 4.79, 7.32], [3.73, 4.16, 9.68], [2.15, 3.21, 12.55], [3.74, 3.72, 15.05], [5.25, 4.71, 17.29], [2.25, 2.99, 19.7], [3.74, 3.88, 22.14], [5.23, 6.49, 2.47], [3.74, 5.65, 4.91], [6.74, 7.38, 7.32], [5.25, 6.55, 9.8], [3.74, 5.79, 12.07], [5.24, 6.48, 14.82], [6.74, 7.28, 17.28], [3.74, 5.59, 19.69], [5.24, 6.47, 22.15], [5.23, 1.3, 2.47], [3.74, 0.47, 4.93], [6.72, 2.22, 7.32], [5.41, 1.27, 9.67], [3.73, 0.29, 12.46], [5.26, 1.22, 14.82], [6.75, 2.13, 17.3], [3.75, 0.41, 19.71], [5.24, 1.29, 22.14], [6.73, 3.9, 2.47], [5.22, 3.05, 4.93], [8.22, 4.8, 7.37], [6.69, 3.96, 9.86], [5.26, 3.27, 12.6], [6.79, 3.85, 14.87], [8.24, 4.71, 17.26], [5.24, 2.99, 19.7], [6.74, 3.88, 22.15], [8.23, 6.49, 2.47], [6.74, 5.64, 4.91], [9.71, 7.38, 7.32], [8.22, 6.57, 9.8], [6.81, 5.66, 12.29], [8.24, 6.42, 14.82], [9.75, 7.27, 17.26], [6.74, 5.58, 19.69], [8.23, 6.47, 22.14], [8.23, 1.3, 2.47], [6.73, 0.46, 4.91], [9.72, 2.22, 7.31], [8.22, 1.37, 9.79], [6.73, 0.49, 12.31], [8.23, 1.27, 14.79], [9.73, 2.11, 17.28], [6.74, 0.4, 19.69], [8.23, 1.28, 22.14], [9.72, 3.9, 2.47], [8.22, 3.07, 4.93], [11.2, 4.79, 7.32], [9.73, 3.95, 9.84], [8.21, 3.04, 12.33], [9.65, 3.84, 14.88], [11.23, 4.72, 17.28], [8.23, 2.99, 19.71], [9.72, 3.88, 22.14], [11.23, 6.49, 2.47], [9.71, 5.64, 4.92], [12.71, 7.39, 7.38], [11.18, 6.56, 9.78], [9.63, 5.66, 12.28], [11.29, 6.35, 14.72], [12.72, 7.26, 17.26], [9.73, 5.58, 19.69], [11.22, 6.47, 22.15], [3.74, 2.18, 3.68], [2.24, 1.33, 6.13], [0.7, 0.47, 8.52], [3.75, 2.04, 13.69], [0.75, 0.37, 16.03], [2.24, 1.25, 18.49], [3.74, 2.14, 20.93], [5.24, 4.77, 3.69], [3.74, 3.92, 6.14], [2.23, 3.08, 8.59], [5.23, 4.82, 11.08], [2.22, 2.94, 16.1], [3.75, 3.85, 18.5], [5.24, 4.73, 20.93], [6.73, 7.36, 3.69], [5.23, 6.52, 6.12], [3.73, 5.71, 8.52], [6.73, 7.43, 11.01], [6.72, 7.31, 13.64], [3.76, 5.56, 16.04], [5.24, 6.44, 18.49], [6.74, 7.32, 20.93], [6.73, 2.18, 3.69], [5.23, 1.34, 6.13], [3.73, 0.49, 8.59], [6.7, 2.21, 11.02], [6.73, 2.16, 13.64], [3.75, 0.37, 16.05], [5.25, 1.24, 18.49], [6.74, 2.14, 20.93], [8.23, 4.77, 3.68], [6.73, 3.93, 6.13], [5.23, 3.09, 8.59], [8.22, 4.79, 11.0], [8.22, 4.74, 13.64], [5.28, 2.94, 16.1], [6.74, 3.85, 18.49], [8.23, 4.73, 20.93], [9.72, 7.36, 3.69], [8.22, 6.51, 6.12], [6.72, 5.66, 8.59], [9.72, 7.43, 11.0], [9.75, 7.3, 13.63], [6.73, 5.57, 16.04], [8.24, 6.44, 18.49], [9.73, 7.32, 20.93], [9.72, 2.18, 3.69], [8.22, 1.34, 6.12], [6.76, 0.47, 8.52], [9.72, 2.22, 11.02], [9.72, 2.15, 13.64], [6.75, 0.35, 16.02], [8.24, 1.25, 18.48], [9.73, 2.14, 20.93], [11.22, 4.77, 3.69], [9.71, 3.93, 6.13], [8.22, 3.09, 8.58], [11.19, 4.83, 11.04], [12.45, 4.52, 13.4], [8.23, 2.96, 16.06], [9.73, 3.85, 18.49], [11.22, 4.73, 20.93], [12.72, 7.36, 3.68], [11.22, 6.52, 6.12], [9.71, 5.67, 8.58], [12.7, 7.49, 10.94], [12.74, 7.35, 13.58], [9.75, 5.57, 16.03], [11.23, 6.44, 18.49], [12.72, 7.32, 20.93], [3.74, 2.22, 11.06]]}, "run_times": ["search for forms and paths on the learned potential PET-MAD (179 atoms): 681 s on 16 vCPUs (AMD EPYC).", "r²SCAN relaxations of forms, paths and saddles in the DFT code, 5 runs (179 atoms): 15 to 125 s each on one H100.", "force constants on the learned potential PET-MAD, from which DFT's optimiser starts, 4 runs (179 atoms): 45 to 160 s each on 8 vCPUs (Intel Xeon).", "search for forms and paths on the learned potential PET-MAD, 9 runs (127 to 179 atoms): 2 to 523 s each on 8 vCPUs (AMD EPYC, Intel Xeon).", "r²SCAN single point, with a search for lower electronic states, in the DFT code, 10 runs (127 to 179 atoms): 34 to 60 s each on one H100.", "PBEsol stresses of the perfect crystal, for its lattice, in the DFT code (2 atoms): 5 s on 16 vCPUs (AMD EPYC).", "PBEsol single point, with a search for lower electronic states, in the DFT code, 6 runs (127 to 179 atoms): 20 to 32 s each on one H100.", "RPBE stresses of the perfect crystal, for its lattice, in the DFT code (2 atoms): 5 s on 16 vCPUs (AMD EPYC).", "RPBE single point, with a search for lower electronic states, in the DFT code, 6 runs (127 to 179 atoms): 21 to 31 s each on one H100.", "r²SCAN single point, with a search for lower electronic states, in the DFT code, 2 runs (128 to 180 atoms): 316 to 654 s each on 16 vCPUs (AMD EPYC).", "PBEsol single point, with a search for lower electronic states, in the DFT code, 2 runs (128 to 180 atoms): 151 to 348 s each on 16 vCPUs (AMD EPYC).", "RPBE single point, with a search for lower electronic states, in the DFT code, 2 runs (128 to 180 atoms): 141 to 411 s each on 16 vCPUs (AMD EPYC).", "r²SCAN relaxations of forms, paths and saddles in the DFT code, 8 runs (127 atoms): 300 to 1,125 s each on 8 vCPUs (AMD EPYC 9755)."]}